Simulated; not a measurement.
{"reaction": "Si(CH3)3(OCH3) + SiH3OH → Si(CH3)3(OSiH3) + CH3OH", "site": "SiH3OH stands for a lone silanol, in its smallest model. The surface is silica.", "what": "Exchange. It breaks Si–O and H–O, and makes Si–O and H–O.", "about": "In area-selective deposition, unwanted growth often starts at a few sites or flaws of the surface that should stay bare. This is one first reaction at such a site, of a precursor, a fragment of one, an inhibitor, a co-reactant or a by-product. The second reactant is a small molecule that stands for one site of a surface, and its other groups only cap the bonds that would go on into the solid. It's free in the gas, so it lacks the solid's stiffness, crowding and neighbouring sites, and a cap that bends round and binds can set a value or a trend. Each molecule is taken as a monomer, though some dimerise, as many of Al's do. The entropies and rates are those of two free molecules, so they don't give a chance of sticking to a surface. The reaction was listed by rule, so the same pair may react faster in another way, and its molecules may never have been made. A complex may be held by a cap, and needn't be the lowest. Formulas show which atoms were joined at the start, and no multiple bonds.", "method": {"program": "PySCF 2.15.1, in Gaussian basis sets with density fitting. Elements beyond Kr have scalar-relativistic core potentials, and lighter ones no relativity.", "search": "The learned potential OrbMol-v2 searched each molecule's shapes, conformers and spins. It sought the path from random guesses with the bonds half made, and by drawing the free molecules together, and followed each saddle down on both sides. Isomers of one complex are taken to interconvert freely.", "structures": "The lowest few forms of each molecule and the lowest path's saddles were relaxed in ωB97X-D3(BJ), in def2-TZVP with def2-SVP on C and H. So were that path's intermediates, and the reactants' complex and the deepest one where the potential binds them by over 34 kJ/mol, in one whole spin. That functional also gave the harmonic vibrations (by finite differences), the dipoles, the Mayer bond orders and the Hirshfeld charges, whose free atoms are spherical, spin-restricted Hartree–Fock ones.", "energies": "Single points on those structures in def2-TZVPD, with no counterpoise correction. ωB97M-V is the main method, and each molecule has the spin that is lowest in it. Open shells are unrestricted, and so is a singlet saddle, pair's complex or molecule with a partly filled d shell, where ωB97X-D3(BJ) finds that lower. Those states were tested for stability only in that functional, from which the others start. The d⁰ molecules of Cr, Ru and Os were tested too, unless a doubt says otherwise, but are taken as open shells only where all four functionals prefer that by 8 kJ/mol or more, since exact exchange favours it. Other singlet molecules are restricted and untested. r²SCAN has no exact exchange, and usually puts barriers too low. Spin–orbit coupling is left out, but for the levels of free O, OH and halogen atoms, which are from separate first-order PBE0 runs in our DFT code.", "CCSD(T)": "On restricted Hartree–Fock orbitals with a frozen core, in def2-TZVPP, plus MP2's change on going to def2-QZVPP. It isn't extrapolated to a complete basis. Transition metals' outer s and p shells, and the d shells of Ga to Br and In to I, are correlated in these valence bases with no counterpoise correction, which overbinds their saddles and complexes (by up to 26 kJ/mol, or 39%, in a few tests in MP2).", "thermal_terms": "Ideal gases at 1 bar, of rigid rotors with unscaled harmonic vibrations, each in one conformer. The entropy of modes under about 100 cm⁻¹ is damped by Grimme's formula. All the methods share these terms.", "rates": "Transition-state theory from the free reactants over each saddle, with Eckart's tunnelling. That is in series with their meeting, as hard spheres 5 Å across, and with the products' parting, by detailed balance with such a meeting (or for a single product, with its falling apart at kT/h). They're forward rates, in the limit of high pressure, with any complex in a steady state. An error of 10 kJ/mol changes one eightfold at 300 °C. The shared entropies' error can be tenfold too, and isn't in the spread."}, "known_errors": ["Against measurements on small molecules, ωB97M-V missed three of our five marks. Its reaction enthalpies are off by 7 kJ/mol on average (8%) in 27 cases with no transition metal, which passed, and by 20 (24%) in 14 with one, which missed. Its 16 rates of abstraction are off threefold on average, which passed. Its 12 other rates are off twentyfold, and their changes between like cases by 106%, which missed. The worst are its only two of transition metals: Ti(NMe2)4 with NH3 is ten million times too slow, for no known reason, and Fe(CO)4 with H2, which changes spin, 20,000 times too fast. Its 20 activation energies are off by 7 kJ/mol (42%), which missed. In that order CCSD(T), which lacks that Ti case, is off by 6%, 16%, elevenfold, eightfold and 21%. Four more cases have no calculated rate. Nearly all the rates are of silanes and germanes, and none is of Mo, W, Ru, Rh or Ir, nor of an exchange between centres, a silylation, an addition to an oxo or a transfer of O.", "In 47 random cases with a rate, most of them small, a separate search from other random starts gave one over ten times higher in 1 (2%), by 300,000 times, and over ten times lower in 2.", "DFT refines only the potential's lowest saddle for a stage, unless that fails. ", "No site's model was checked against a measurement on a surface. So a small difference between two sites may be chance."], "molecules": {"Si(CH3)3(OCH3)": {"spin": "singlet", "reacting_bonds": ["Si–O 1.66 Å, order 1.12"], "charges_e": ["Si +0.43"], "dipole_D": 1.14, "symmetry_number": 1}, "SiH3OH": {"spin": "singlet", "reacting_bonds": ["H–O 0.96 Å, order 0.94"], "dipole_D": 1.35, "symmetry_number": 1}, "Si(CH3)3(OSiH3)": {"spin": "singlet", "reacting_bonds": ["Si–O 1.66 Å, order 1.06"], "charges_e": ["Si +0.46"], "dipole_D": 1.15, "symmetry_number": 1}, "CH3OH": {"spin": "singlet", "reacting_bonds": ["H–O 0.96 Å, order 0.98"], "dipole_D": 1.78, "symmetry_number": 1}}, "reaction_enthalpy_at_298_K_kJ_mol": {"ωB97M-V": -17.7, "PW6B95-D3(BJ)": -19.5, "PBE0-D3(BJ)": -19.1, "r²SCAN-D4": -18.0, "CCSD(T)": -18.1, "range": "1.8 kJ/mol, 10% of their mean size", "signs": "agree"}, "of_which_zero_point_kJ_mol": 1.8, "reaction_entropy_at_298_K_J_mol_K": 5.0, "ωB97M-V_reaction_free_energy_at_1_bar_kJ_mol": {"100 °C": -19.1, "200 °C": -19.0, "300 °C": -18.7, "400 °C": -18.3}, "paths": [{"whole_spin": "singlet", "tries": 128, "path": "The lowest found. A lower one may exist.", "stages": [{"saddle_between": "the reactants' complex and the products' complex, by descents on the potential, whose saddle is like this one", "imaginary_mode_cm-1": "317i", "enthalpy_over_the_free_reactants_at_298_K_kJ_mol": {"ωB97M-V": 98.8, "PW6B95-D3(BJ)": 100.0, "PBE0-D3(BJ)": 96.7, "r²SCAN-D4": 94.5, "CCSD(T)": 102.9, "range": "8.4 kJ/mol, 9% of their mean size", "signs": "agree"}, "of_which_zero_point_kJ_mol": 4.4, "entropy_at_298_K_J_mol_K": -186.1, "parting": ["Si–O 1.88 Å, order 0.68", "H–O 1.38 Å, order 0.25"], "forming": ["Si–O 2.03 Å, order 0.55", "H–O 1.06 Å, order 0.69"], "charge_on_the_first_reactants_atoms_e": 0.15, "structure_Å": "C 0.00 0.00 0.00; H 0.15 -0.62 -0.90; H -0.69 0.83 -0.23; H 0.96 0.41 0.33; O -0.52 -0.83 1.04; Si -1.28 -0.18 2.63; C 0.26 0.88 2.97; H 1.19 0.29 2.98; H 0.39 1.72 2.25; H 0.15 1.34 3.96; C -2.61 1.14 2.51; H -3.59 0.76 2.82; H -2.35 2.02 3.12; H -2.71 1.47 1.46; C -1.24 -1.37 4.07; H -0.67 -0.97 4.91; H -2.26 -1.62 4.42; H -0.77 -2.32 3.75; O -2.56 -1.43 1.66; H -1.44 -1.33 0.87; Si -3.79 -2.39 2.11; H -4.67 -1.70 3.10; H -3.32 -3.66 2.73; H -4.62 -2.74 0.92"}], "lowest_complexes_found": [{"what": "the reactants' complex", "enthalpy_over_the_free_reactants_at_298_K_kJ_mol": {"ωB97M-V": -29.2, "PW6B95-D3(BJ)": -28.2, "PBE0-D3(BJ)": -31.6, "r²SCAN-D4": -30.5, "range": "3.4 kJ/mol, 11% of their mean size", "signs": "agree"}, "entropy_at_298_K_J_mol_K": -146.0, "parting": ["Si–O 1.68 Å, order 0.99", "H–O 0.98 Å, order 0.92"], "forming": ["Si–O 3.83 Å, order 0.00", "H–O 1.82 Å, order 0.05"], "charge_on_the_first_reactants_atoms_e": 0.11}]}], "rates": {"°C": [100, 200, 300, 400], "log10_rate_constant_cm3_per_molecule_and_s": {"ωB97M-V": [-30.0, -27.0, -25.0, -23.5], "PW6B95-D3(BJ)": [-30.2, -27.1, -25.1, -23.6], "PBE0-D3(BJ)": [-29.7, -26.7, -24.8, -23.4], "r²SCAN-D4": [-29.4, -26.5, -24.6, -23.2], "CCSD(T)": [-30.6, -27.4, -25.3, -23.9], "range": [1.2, 0.9, 0.7, 0.7]}, "ωB97M-V_log10_chance_per_collision": [-20.6, -17.6, -15.6, -14.2], "ωB97M-V_limited_at_300_°C_by": "a saddle", "ωB97M-V_tunnelling_factor_at_the_highest_saddle": [1.1, 1.0, 1.0, 1.0]}, "run_times": ["search over shapes, conformers and spins, with the learned potential OrbMol-v2, 4 runs (6 to 18 atoms): 12 to 51 s each on 4 vCPUs (AMD EPYC).", "ωB97X-D3(BJ) relaxations and vibrations, and single points in four functionals, in PySCF, 2 runs (18 atoms): 464 to 995 s each on 8 vCPUs (AMD EPYC).", "ωB97X-D3(BJ) relaxations and vibrations, and single points in four functionals, in PySCF, 2 runs (6 atoms): 31 to 55 s each on 4 vCPUs (AMD EPYC).", "search for a reaction's path, with the learned potential OrbMol-v2, 2 runs (24 atoms): 776 to 871 s each on 16 vCPUs (AMD EPYC).", "ωB97X-D3(BJ) saddle search and vibrations, and single points in four functionals, in PySCF (24 atoms): 1,970 s on 8 vCPUs (Intel Xeon).", "ωB97X-D3(BJ) relaxation of a complex, its vibrations, and single points in four functionals, in PySCF (24 atoms): 1,300 s on 8 vCPUs (AMD EPYC).", "CCSD(T) in a triple-zeta basis, and MP2 in that and a quadruple-zeta one, in PySCF (24 atoms): 5,627 s on 32 vCPUs (Intel Xeon).", "CCSD(T) in a triple-zeta basis, and MP2 in that and a quadruple-zeta one, in PySCF, 2 runs (18 atoms): 1,215 to 2,697 s each on 16 vCPUs (AMD EPYC).", "CCSD(T) in a triple-zeta basis, and MP2 in that and a quadruple-zeta one, in PySCF, 2 runs (6 atoms): 21 to 28 s each on 4 vCPUs (AMD EPYC)."]}